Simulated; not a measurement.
{"property": "how strain changes a point defect's energies", "host": "wurtzite GaN", "formula": "GaN", "defect": "Cd on a site of Ga", "symbol": "Cd_Ga", "method": "Plane-wave PAW DFT, in a supercell of 300 sites with one k-point at Γ, Gaussian smearing of 0.01 eV and no symmetry, at 0 K and without vibrations, dispersion or spin–orbit coupling. Each charge starts from its own lowest site, structure and spin, which a search of many sites, rebonded shapes and random moves had found in r²SCAN and HSE06, without strain and with an older build. HSE06 relaxed the atoms to 0.005 eV/Å without strain, and to 0.01 at each strain of the series. DD-r²SCAN and r²SCAN each moved the atoms again, without strain. Each method has its own lattice and elastic constants, and its cutoff's middle is 510 eV in HSE06, 570 eV in DD-r²SCAN and 570 eV in r²SCAN. DD-r²SCAN is a dielectric-dependent global hybrid on r²SCAN, whose 18.4% of exact exchange is the inverse of r²SCAN's optical permittivity. G₀W₀ gives only the slope of the host's gap, on r²SCAN's orbitals and lattice and among 6×6×2 k-points, and warned that its gap or screening isn't converged. Each relaxed cell was searched for lower electronic states, with an open shell's net spin held. A strained one starts from the unstrained structure and magnetic order, so another form may come lower under strain. Dipoles come from the stress less the perfect supercell's, averaged over the defect's own symmetry. Charged formation energies have Kumagai and Oba's correction, with r²SCAN's static permittivity and its slope in the strain. Their dipoles take the band edge's own slope, in place of the program's estimated offset.", "known_error": "Against measurements, and as a share of their mean size, HSE06 missed the volumes of 12 dopants in Si, Ge, GaAs and diamond by 20% on average, the pressure shifts of 16 levels in Si, Ge, GaAs and InP by 19%, and the traceless dipoles of 6 defects in Si and diamond by 26%, with every clear sign right. Most of those levels' shifts are largely the band's own. No other host was checked, and so no oxide or nitride.", "definitions": "Strain and stress are positive in tension. The conventional cell's a lies along x and its b in the plane of x and y, and tensors are listed as xx, yy, zz, yz, xz and xy. The elastic dipole is minus the formation energy's slope in the strain, with the atoms' chemical potentials fixed. The relaxation volume is that energy's slope in the pressure, where 1 Å³ is 6.24 meV/GPa. It's the crystal's change of volume at a fixed number of sites. An atom's listed neighbours are only its nearest, and may leave out bonds that are over about a tenth longer. A charged defect's values depend on where its electrons go, and have the Fermi level tied to the valence band's top unless they name the conduction band. Where a strain splits either edge, dipoles and slopes take its mean, while the series takes the highest valence state and the lowest conduction one. Under biaxial strain the crystal is a film on the named plane with a free face, and under uniaxial stress a bar along the named direction with free sides, both by linear elasticity. Slopes are for the printed orientation under each equivalent plane or direction. The series takes at each sign the one that lowers the energy most, as if the defect could turn. Each charge is oriented and turned by itself, so the difference of two charges' printed slopes needn't be a level's. The values hold only for the printed form and its copies under the host's symmetry. Any form on an unlike site or along an unlike bond (basal instead of along c, or the reverse) wasn't strained, though it can lie close in energy and have slopes of the other sign.", "notes": [], "host_crystal": {"space_group": "P6_3mc", "a_b_c_Å": {"HSE06": [3.185, 3.185, 5.178], "DD-r²SCAN": [3.171, 3.171, 5.157], "r²SCAN": [3.184, 3.184, 5.184]}, "volume_per_atom_Å3": {"HSE06": 11.37, "DD-r²SCAN": 11.23, "r²SCAN": 11.38}, "bulk_modulus_GPa": {"HSE06": 199, "DD-r²SCAN": 209, "r²SCAN": 196}, "elastic_constants_in_HSE06_GPa": {"C11": 368, "C12": 134, "C13": 96, "C33": 402, "C44": 101, "C66": 117}, "band_gap_eV": {"HSE06": 3.22, "DD-r²SCAN": 3.81, "r²SCAN": 2.37}, "gap_under_pressure_meV_per_GPa": {"HSE06": 38.6, "DD-r²SCAN": 37.6, "r²SCAN": 35.7, "G₀W₀": 46.2}, "dipole_to_add_per_unit_charge_for_the_conduction_band_in_HSE06_eV": [5.9, 5.9, 11.2, 0.0, 0.0, 0.0]}, "states": [{"charge": 0, "net_spin_μB": 1, "structure_in_HSE06": {"point_group_within_0.04_Å": "m", "in_words": "One Cd has 4 N at 2.14 to 2.26 Å, and lies on a site of Ga, which in the perfect crystal has 4 neighbours at a mean 1.95 Å. The largest moments, in μB, are 0.48 on N.", "nearest_atoms_Å": ["Cd 0.00 0.00 0.00", "N 1.71 -1.07 -0.74", "N -0.07 2.01 -0.74", "N -0.07 -0.04 2.15", "N -1.85 -1.07 -0.74"]}, "Bader_charges_and_volumes_in_HSE06": "Cd +1.03 e and 15.2 Å³; the perfect host's Ga +1.69 e and 9.1 Å³; the perfect host's N -1.69 e and 13.7 Å³", "elastic_dipole_eV": {"HSE06": [8.9, 11.1, 12.3, -0.3, -0.6, -1.9], "DD-r²SCAN": [9.6, 11.8, 12.8, -0.4, -0.7, -1.9], "r²SCAN": [7.7, 10.4, 12.0, 0.1, 0.2, -2.3]}, "relaxation_volume_Å3": {"HSE06": 8.7, "DD-r²SCAN": 8.7, "r²SCAN": 8.2}, "slopes_of_the_formation_energy": {"meV_per_%_of_biaxial_strain": {"(0 0 1)": {"HSE06": -142, "DD-r²SCAN": -151, "r²SCAN": -125}}, "meV_per_%_of_strain_under_uniaxial_stress": {"[1 0 0], [1 1 0]": {"HSE06": -34, "DD-r²SCAN": -37, "r²SCAN": -24}, "[0 1 0]": {"HSE06": -77, "DD-r²SCAN": -79, "r²SCAN": -78}}}}, {"charge": -1, "net_spin_μB": 0, "structure_in_HSE06": {"point_group_within_0.1_Å": "3m", "in_words": "One Cd has 4 N at 2.18 Å, and lies on a site of Ga, which in the perfect crystal has 4 neighbours at a mean 1.95 Å.", "nearest_atoms_Å": ["Cd 0.00 0.00 0.00", "N 0.00 0.00 2.18", "N 1.78 -1.03 -0.72", "N 0.00 2.05 -0.72", "N -1.78 -1.03 -0.72"]}, "Bader_charges_and_volumes_in_HSE06": "Cd +1.01 e and 15.2 Å³", "elastic_dipole_eV": {"HSE06": [10.0, 10.0, 12.4, 0.0, 0.0, 0.0], "DD-r²SCAN": [10.4, 10.4, 12.9, 0.0, 0.0, 0.0], "r²SCAN": [9.6, 9.6, 12.3, 0.0, 0.0, 0.0]}, "relaxation_volume_Å3": {"HSE06": 8.7, "DD-r²SCAN": 8.6, "r²SCAN": 8.5}, "relaxation_volume_with_the_Fermi_level_at_the_conduction_band_Å3": {"HSE06": 2.5, "DD-r²SCAN": 2.6, "r²SCAN": 2.8}, "slopes_of_the_formation_energy": {"meV_per_%_of_biaxial_strain": {"(0 0 1)": {"HSE06": -140, "DD-r²SCAN": -145, "r²SCAN": -134}}, "meV_per_%_of_strain_under_uniaxial_stress": {"[1 0 0], [1 1 0], [0 1 0]": {"HSE06": -48, "DD-r²SCAN": -49, "r²SCAN": -45}}}}], "levels": [{"transition": "(0/-1)", "above_the_valence_band_eV": {"HSE06": 0.52, "DD-r²SCAN": 0.76, "r²SCAN": 0.3}, "growth_of_its_distance_from_the_valence_band_meV_per_GPa": {"HSE06": 0, "DD-r²SCAN": -1, "r²SCAN": 2}, "growth_of_its_distance_from_the_conduction_band_meV_per_GPa": {"HSE06": 39, "DD-r²SCAN": 38, "r²SCAN": 34}}], "agreement_of_the_methods": "Each of the defect's volumes and slopes has 3 methods. Of the 9 that aren't close to zero, they agree on every sign, and their range is a median 8% of the largest size.", "series_in_HSE06": {"hydrostatic_pressure": {"volume_change_%": [-1.5, 0.0, 1.5], "pressure_GPa": [3.09, 0.0, -2.88], "band_gap_eV": [3.341, 3.225, 3.11], "charge_0": {"change_in_formation_energy_meV": [163, 0, -160], "mean_distance_from_Cd_to_its_4_nearest_N_Å": [2.162, 2.174, 2.187]}, "charge_-1": {"change_in_formation_energy_meV": [164, 0, -160], "mean_distance_from_Cd_to_its_4_nearest_N_Å": [2.166, 2.177, 2.188]}, "(0/-1)_above_the_valence_band_eV": [0.522, 0.522, 0.522]}, "biaxial_strain_on_(0 0 1)": {"strain_%": [-2.0, -1.0, 0.0, 1.0, 2.0], "stress_GPa": [-9.77, -4.71, 0.0, 4.37, 8.4], "volume_change_per_unit_strain": 1.52, "band_gap_eV": [3.321, 3.282, 3.225, 3.094, 2.944], "rise_of_the_valence_top_beyond_its_mean_slope_meV": [15, 4, 0, 62, 137], "charge_0": {"change_in_formation_energy_meV": [261, 136, 0, -148, -306], "mean_distance_from_Cd_to_its_4_nearest_N_Å": [2.147, 2.16, 2.174, 2.189, 2.204]}, "charge_-1": {"change_in_formation_energy_meV": [261, 136, 0, -202, -418], "mean_distance_from_Cd_to_its_4_nearest_N_Å": [2.154, 2.165, 2.177, 2.19, 2.202]}, "(0/-1)_above_the_valence_band_eV": [0.522, 0.521, 0.522, 0.467, 0.41]}, "uniaxial_stress_along_[1 0 0]_unless_another_is_named": {"strain_%": [-1.0, 0.0, 1.0], "stress_GPa": [-3.15, 0.0, 3.02], "volume_change_per_unit_strain": 0.52, "band_gap_eV": [3.206, 3.225, 3.166], "rise_of_the_valence_top_beyond_its_mean_slope_meV": [39, 0, 36], "charge_0": {"direction": ["[1 0 0]", null, "[0 1 0]"], "change_in_formation_energy_meV": [26, 0, -78], "mean_distance_from_Cd_to_its_4_nearest_N_Å": [2.168, 2.174, 2.178]}, "charge_-1": {"change_in_formation_energy_meV": [7, 0, -84], "mean_distance_from_Cd_to_its_4_nearest_N_Å": [2.173, 2.177, 2.181]}, "(0/-1)_above_the_valence_band_eV": [0.503, 0.522, 0.516]}}, "run_times": ["HSE06 relaxation and search for lower states of the perfect supercell, in the DFT code (300 atoms): 44 s on one H100.", "HSE06 relaxation and search for lower states, in the DFT code, 2 runs (300 atoms): 1,416 to 1,929 s each on 32 vCPUs (AMD EPYC, AMD EPYC 9755).", "HSE06 relaxations and searches for lower states under strain of the perfect supercell, in the DFT code, 4 runs (300 atoms): 83 to 145 s each on one H200.", "HSE06 relaxations and searches for lower states under strain, in the DFT code, 2 runs (300 atoms): 7,931 to 10,444 s each on 32 vCPUs (AMD EPYC).", "DD-r²SCAN relaxation and search for lower states of the perfect supercell, in the DFT code (300 atoms): 58 s on one H200.", "DD-r²SCAN relaxation and search for lower states, in the DFT code, 2 runs (300 atoms): 66 to 81 s each on one H100.", "r²SCAN relaxation and search for lower states of the perfect supercell, in the DFT code (300 atoms): 103 s on 32 vCPUs (AMD EPYC).", "r²SCAN relaxation and search for lower states, in the DFT code, 2 runs (300 atoms): 158 to 291 s each on 32 vCPUs (Intel Xeon)."]}